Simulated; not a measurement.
{"formula": "TiSnSe", "space_group": "P4/nmm", "property": "plasma frequency and Fermi velocity", "method": {"name": "r²SCAN", "program": "The DFT code and BoltzTraP2 26.3.1", "known_error": "In our tests on 28 metals, its plasma frequencies missed the measured ones by 13% in the median and were mostly too high, most of all in the magnets Fe and FeSn, at 1.7 and 2.6 times the measured."}, "notes": ["BoltzTraP2 interpolated the bands from 405 irreducible k-points. The sums over the Fermi surface are at 300 K, without spin–orbit coupling. The plasma frequency is Drude's, unscreened. All electrons are taken to have one mean free path λ, which isn't calculated. Correlations that make electrons heavier are left out.", "These are the figures of the magnetic order that is given, and can change much with that order."], "caution": "The crystal's structure or ground state is in some doubt; see the notes after the results.", "values": {"plasma_frequency_eV": 2.9, "rms_fermi_velocity_1e5_m_per_s": 4.28, "resistivity_times_mean_free_path_1e-16_ohm_m2": 31.7, "lowest_plasma_frequency_eV": 0.64, "highest_plasma_frequency_eV": 3.52, "resistivity_times_mean_free_path_along_best_axis_1e-16_ohm_m2": 21.8, "resistivity_times_mean_free_path_along_worst_axis_1e-16_ohm_m2": 386, "spin_polarisation_of_current_percent": -45}, "structure": {"origin_choice": 2, "cell": {"a": 3.899, "c": 8.027}, "sites": [["Ti", "2c", 0.25, 0.25, 0.2829], ["Sn", "2a", 0.75, 0.25, 0], ["Se", "2c", 0.25, 0.25, 0.6182]], "relaxed_in": "r²SCAN", "starting_structure": "a guess, made by putting other elements into a known structure and scaling its cell"}, "ground_state": {"method": "r²SCAN", "program": "dft", "energy_above_hull_meV_per_atom": 287, "magnetic_order": "ferromagnetic", "kind_of_order_is_decided_in_this_method": false}, "notes_on_the_results": {"notes": ["The plasma frequency is 3.52 eV in the ab plane and 0.64 along c, with a root mean square of 2.90.", "The resistivity times λ is 21.8 × 10⁻¹⁶ Ω m² in the ab plane and 386 along c, with a harmonic mean of 31.7.", "The mean plasma frequency is 1.52 eV for the majority spin and 2.47 eV for the minority spin, which add in squares. In these sums the two spins have 0.24 and 0.11 states per eV and atom, with root-mean-square velocities of 2.71 and 6.51 × 10⁵ m/s. With one relaxation time, the current's spin polarisation is 45%, in favour of the minority spin.", "The remaining notes are on the crystal's structure and ground state.", "The magnetic order is undecided, since the lowest states are too close to rank with confidence. DFT often gives a metal weak moments that the real one lacks, so this one's may not be real."]}, "run_times": {"this_property": ["r²SCAN single point with band energies, 5 runs (6 atoms, 784 k-points, spin-polarised): from 11 s (bands at 72 k-points) to 16 s (bands at 320 k-points) on 16 vCPUs (AMD EPYC), summing to 64 s.", "BoltzTraP2, band interpolation and Boltzmann transport, 3 runs (6 atoms, 10 bands): from 7 s (72 irreducible k-points) to 8 s (405 irreducible k-points) on 4 vCPUs (AMD EPYC), summing to 22 s.", "Together these used 19 vCPU-minutes."]}}